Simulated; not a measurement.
{"reaction": "TiCl4 + SiH2Cl2 → TiHCl3 + SiHCl3", "what": "Exchange of ligands in the gas: Cl on Ti changes places with H on the Si of SiH2Cl2.", "about": "One reaction of two uncharged molecules in the gas. The first is a precursor for atomic layer or chemical vapour deposition, a fragment of one or the product of its earlier exchanges, and the other a co-reactant, etchant, by-product or radical that it may meet. Such reactions run where doses overlap, and are only analogues of those on a surface. The reaction was listed by rule, so the same pair may react faster in another way, and its molecules may never have been made. Each is taken as a monomer, though some, such as BH3 and many of Al's, dimerise. Formulas show which atoms are joined, and no multiple bonds.", "method": {"program": "PySCF 2.15.1, in Gaussian basis sets with density fitting. Elements beyond Kr have scalar-relativistic core potentials, and lighter ones no relativity.", "search": "The learned potential OrbMol-v2 searched each molecule's shapes, conformers and spins. It sought the path from random guesses with the bonds half made, and by drawing the free molecules together, and followed each saddle down on both sides. Isomers of one complex are taken to interconvert freely.", "structures": "The lowest few forms of each molecule and the lowest path's saddles were relaxed in ωB97X-D3(BJ), in def2-TZVP with def2-SVP on C and H. So were that path's intermediates, and the reactants' complex and the deepest one where the potential binds them by over 34 kJ/mol, in one whole spin. That functional also gave the harmonic vibrations (by finite differences), the dipoles, the Mayer bond orders and the Hirshfeld charges, whose free atoms are spherical, spin-restricted Hartree–Fock ones.", "energies": "Single points on those structures in def2-TZVPD, with no counterpoise correction. ωB97M-V is the main method, and each molecule has the spin that is lowest in it. Open shells are unrestricted, and so is a singlet saddle, pair's complex or molecule with a partly filled d shell, where ωB97X-D3(BJ) finds that lower. Those states were tested for stability only in that functional, from which the others start. The d⁰ molecules of Cr, Ru and Os were tested too, unless a doubt says otherwise, but are taken as open shells only where all four functionals prefer that by 8 kJ/mol or more, since exact exchange favours it. Other singlet molecules are restricted and untested. r²SCAN has no exact exchange, and usually puts barriers too low. Spin–orbit coupling is left out, but for the levels of free O, OH and halogen atoms, which are from separate first-order PBE0 runs in our DFT code.", "CCSD(T)": "On restricted Hartree–Fock orbitals with a frozen core, in def2-TZVPP, plus MP2's change on going to def2-QZVPP. It isn't extrapolated to a complete basis. Transition metals' outer s and p shells, and the d shells of Ga to Br and In to I, are correlated in these valence bases with no counterpoise correction, which overbinds their saddles and complexes (by up to 26 kJ/mol, or 39%, in a few tests in MP2).", "thermal_terms": "Ideal gases at 1 bar, of rigid rotors with unscaled harmonic vibrations, each in one conformer. The entropy of modes under about 100 cm⁻¹ is damped by Grimme's formula. All the methods share these terms.", "rates": "Transition-state theory from the free reactants over each saddle, with Eckart's tunnelling. That is in series with their meeting, as hard spheres 5 Å across, and with the products' parting, by detailed balance with such a meeting (or for a single product, with its falling apart at kT/h). They're forward rates, in the limit of high pressure, with any complex in a steady state. An error of 10 kJ/mol changes one eightfold at 300 °C. The shared entropies' error can be tenfold too, and isn't in the spread."}, "known_errors": ["Against measurements on small molecules, ωB97M-V missed three of our five marks. Its reaction enthalpies are off by 7 kJ/mol on average (8%) in 27 cases with no transition metal, which passed, and by 20 (24%) in 14 with one, which missed. Its 16 rates of abstraction are off threefold on average, which passed. Its 12 other rates are off twentyfold, and their changes between like cases by 106%, which missed. The worst are its only two of transition metals: Ti(NMe2)4 with NH3 is ten million times too slow, for no known reason, and Fe(CO)4 with H2, which changes spin, 20,000 times too fast. Its 20 activation energies are off by 7 kJ/mol (42%), which missed. In that order CCSD(T), which lacks that Ti case, is off by 6%, 16%, elevenfold, eightfold and 21%. Four more cases have no calculated rate. Nearly all the rates are of silanes and germanes, and none is of Mo, W, Ru, Rh or Ir, nor of an exchange between centres, a silylation, an addition to an oxo or a transfer of O.", "In 47 random cases with a rate, most of them small, a separate search from other random starts gave one over ten times higher in 1 (2%), by 300,000 times, and over ten times lower in 2.", "DFT refines only the potential's lowest saddle for a stage, unless that fails. "], "molecules": {"TiCl4": {"spin": "singlet", "reacting_bonds": ["Ti–Cl 2.16 Å, order 1.20"], "dipole_D": 0.0, "symmetry_number": 12}, "SiH2Cl2": {"spin": "singlet", "reacting_bonds": ["Si–H 1.47 Å, order 0.94"], "charges_e": ["Si +0.35"], "dipole_D": 1.23, "symmetry_number": 2}, "TiHCl3": {"spin": "singlet", "reacting_bonds": ["Ti–H 1.65 Å, order 0.97"], "dipole_D": 0.0, "symmetry_number": 3}, "SiHCl3": {"spin": "singlet", "reacting_bonds": ["Si–Cl 2.03 Å, order 1.22"], "charges_e": ["Si +0.35"], "dipole_D": 0.83, "symmetry_number": 3}}, "reaction_enthalpy_at_298_K_kJ_mol": {"ωB97M-V": 65.4, "PW6B95-D3(BJ)": 79.7, "PBE0-D3(BJ)": 80.4, "r²SCAN-D4": 90.3, "CCSD(T)": 80.9, "range": "24.9 kJ/mol, 31% of their mean size", "signs": "agree"}, "of_which_zero_point_kJ_mol": -3.9, "reaction_entropy_at_298_K_J_mol_K": 11.8, "ωB97M-V_reaction_free_energy_at_1_bar_kJ_mol": {"100 °C": 60.9, "200 °C": 59.6, "300 °C": 58.2, "400 °C": 56.7}, "paths": [{"whole_spin": "singlet", "tries": 216, "path": "The lowest found. A lower one may exist.", "stages": [{"saddle_between": "the reactants' complex and an intermediate with both the old and the new bonds, by descents in DFT", "imaginary_mode_cm-1": "48i", "enthalpy_over_the_free_reactants_at_298_K_kJ_mol": {"ωB97M-V": 112.3, "PW6B95-D3(BJ)": 102.0, "PBE0-D3(BJ)": 97.0, "r²SCAN-D4": 104.1, "CCSD(T)": 112.6, "range": "15.6 kJ/mol, 15% of their mean size", "signs": "agree"}, "of_which_zero_point_kJ_mol": 4.5, "entropy_at_298_K_J_mol_K": -160.4, "parting": ["Ti–Cl 2.39 Å, order 0.64", "Si–H 1.61 Å, order 0.47"], "forming": ["Ti–H 1.78 Å, order 0.46", "Si–Cl 2.26 Å, order 0.70"], "other_bonds_between_the_two": ["Ti–Si 3.05 Å, order 0.22"], "charge_on_the_first_reactants_atoms_e": 0.07, "structure_Å": "Ti 0.00 0.00 0.00; Cl 0.14 -0.15 2.39; Cl 1.61 1.30 -0.56; Cl -1.84 1.15 0.21; Cl -0.46 -1.30 -1.67; Cl 3.29 -1.88 1.23; Si 1.34 -2.00 1.88; H 0.95 -1.44 0.42; H 1.55 -2.20 3.32; Cl 0.23 -3.65 1.40"}]}], "rates": {"°C": [100, 200, 300, 400], "log10_rate_constant_cm3_per_molecule_and_s": {"ωB97M-V": [-30.6, -27.3, -25.0, -23.5], "PW6B95-D3(BJ)": [-29.2, -26.1, -24.1, -22.7], "PBE0-D3(BJ)": [-28.5, -25.6, -23.7, -22.3], "r²SCAN-D4": [-29.5, -26.4, -24.3, -22.8], "CCSD(T)": [-30.7, -27.3, -25.1, -23.5], "range": [2.2, 1.7, 1.4, 1.2]}, "ωB97M-V_log10_chance_per_collision": [-21.1, -17.8, -15.6, -14.0], "ωB97M-V_limited_at_300_°C_by": "a saddle", "ωB97M-V_tunnelling_factor_at_the_highest_saddle": [1.0, 1.0, 1.0, 1.0]}, "doubts": ["Some of these results are doubtful; see the notes after them."], "notes_on_the_results": {"doubts": ["In DFT the singlet path stops at an intermediate, and the rest of the way wasn't followed, so a higher saddle may have been missed."]}, "run_times": ["search over shapes, conformers and spins, with the learned potential OrbMol-v2, 4 runs (5 atoms): 13 to 32 s each on 4 vCPUs (AMD EPYC, Intel Xeon).", "ωB97X-D3(BJ) relaxations and vibrations, and single points in four functionals, in PySCF, 3 runs (5 atoms): 83 to 186 s each on 8 vCPUs (AMD EPYC, Intel Xeon).", "ωB97X-D3(BJ) relaxations and vibrations, and single points in four functionals, in PySCF (5 atoms): 66 s on 4 vCPUs (AMD EPYC).", "search for a reaction's path, with the learned potential OrbMol-v2, 2 runs (10 atoms): 246 to 545 s each on 16 vCPUs (AMD EPYC).", "ωB97X-D3(BJ) saddle search and vibrations, and single points in four functionals, in PySCF (10 atoms): 4,333 s on 16 vCPUs (AMD EPYC).", "CCSD(T) in a triple-zeta basis, and MP2 in that and a quadruple-zeta one, in PySCF (10 atoms): 4,666 s on 16 vCPUs (AMD EPYC).", "CCSD(T) in a triple-zeta basis, and MP2 in that and a quadruple-zeta one, in PySCF, 2 runs (5 atoms): 206 to 423 s each on 8 vCPUs (AMD EPYC, Intel Xeon).", "CCSD(T) in a triple-zeta basis, and MP2 in that and a quadruple-zeta one, in PySCF, 2 runs (5 atoms): 63 to 143 s each on 4 vCPUs (AMD EPYC)."]}